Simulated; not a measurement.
{"formula": "BaLa5P6", "space_group": "C2/m", "property": "plasma frequency and Fermi velocity", "method": {"name": "r²SCAN+rVV10", "program": "The DFT code and BoltzTraP2 26.3.1", "known_error": "In our tests on 28 metals, its plasma frequencies missed the measured ones by 13% in the median and were mostly too high, most of all in the magnets Fe and FeSn, at 1.7 and 2.6 times the measured."}, "notes": ["BoltzTraP2 interpolated the bands from 464 irreducible k-points. The sums over the Fermi surface are at 300 K, without spin–orbit coupling. The plasma frequency is Drude's, unscreened. All electrons are taken to have one mean free path λ, which isn't calculated. Correlations that make electrons heavier are left out."], "structure": {"cell": {"a": 7.503, "b": 13.001, "c": 7.487, "beta": 109.55}, "sites": [["Ba", "2a", 0, 0, 0], ["La", "2d", 0, 0.5, 0.5], ["La", "4g", 0, 0.3325, 0], ["La", "4h", 0, 0.1649, 0.5], ["P", "4i", 0.2625, 0, 0.7417], ["P", "8j", 0.2394, 0.3256, 0.7426]], "relaxed_in": "r²SCAN+rVV10", "starting_structure": "a guess, made by putting other elements into a known structure and scaling its cell"}, "values": {"plasma_frequency_eV": 2.47, "rms_fermi_velocity_1e5_m_per_s": 3.13, "resistivity_times_mean_free_path_1e-16_ohm_m2": 27.5, "lowest_plasma_frequency_eV": 2.36, "highest_plasma_frequency_eV": 2.57, "resistivity_times_mean_free_path_along_best_axis_1e-16_ohm_m2": 25.3, "resistivity_times_mean_free_path_along_worst_axis_1e-16_ohm_m2": 31.1}, "ground_state": {"method": "r²SCAN+rVV10", "program": "dft", "energy_above_hull_meV_per_atom": 86, "magnetic_order": "none"}, "notes_on_the_results": {"notes": ["The plasma frequency is 2.57 eV at 3° from [10−1], 2.49 at 3° from [101] and 2.36 along b, with a root mean square of 2.47. On their own k-mesh, these sums have 0.68 states per eV and atom at the Fermi level.", "The resistivity times λ is 25.3 × 10⁻¹⁶ Ω m² along [10−1], 26.6 along [101] and 31.1 along b, with a harmonic mean of 27.5."]}, "run_times": {"this_property": ["r²SCAN+rVV10 single point with band energies, 5 runs (12 atoms, 135 k-points): from 17 s (bands at 76 k-points) to 35 s (bands at 464 k-points) on 16 vCPUs (AMD EPYC), summing to 2.1 min.", "BoltzTraP2, band interpolation and Boltzmann transport, 3 runs (12 atoms, 6 bands): from 2 s (464 irreducible k-points) to 3 s (183 irreducible k-points) on 4 vCPUs (AMD EPYC), summing to 8 s.", "Together these used 34 vCPU-minutes."]}}